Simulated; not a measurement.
{"series": "The size of Al on a site of Si in crystals with a gap, at the charge -1", "what_changes": "the host", "about": "These values are gathered from the members' own records, and the series may have further members that aren't given here. A pair of members is compared in the methods that have both. The methods disagree on it if two put it in opposite orders, each by more than any stated margin, and it's otherwise too close to tell if one is within that margin. Signs are counted likewise. A percentage is null where the mean size is within the margin. Agreement between methods doesn't show that they're right.", "quantities": [{"quantity": "the relaxation volume with the Fermi level tied to the valence band's edge, in Å³", "methods_and_checks": ["Plane-wave PAW DFT, from supercells' stresses, with each method on its own lattice. Against measurements, and as a share of their mean size, HSE06 missed the volumes of 12 dopants in Si, Ge, GaAs and diamond by 20% on average, the pressure shifts of 16 levels in Si, Ge, GaAs and InP by 19%, and the traceless dipoles of 6 defects in Si and diamond by 26%, with every clear sign right. Most of those levels' shifts are largely the band's own. No other host was checked, and so no oxide or nitride."], "members": [{"member": "3C-SiC", "HSE06": 3.8, "DD-r²SCAN": 3.8, "r²SCAN": 3.7}, {"member": "4H-SiC", "HSE06": 3.8, "DD-r²SCAN": 3.8, "r²SCAN": 3.7}, {"member": "orthorhombic Si2N2O", "HSE06": 8.4, "DD-r²SCAN": 8.6, "r²SCAN": 9.1, "HSEsol": 8.7}, {"member": "silicon", "HSE06": 5.4, "DD-r²SCAN": 5.4, "r²SCAN": 5.4}, {"member": "zircon-type HfSiO4", "HSE06": 5.1, "DD-r²SCAN": 5.1, "r²SCAN": 5.1}, {"member": "zircon-type ZrSiO4", "HSE06": 5.1, "DD-r²SCAN": 5.0, "r²SCAN": 5.1}, {"member": "α-quartz", "note": "This volume may depend on the supercell."}, {"member": "β-Si3N4", "HSE06": 4.7, "DD-r²SCAN": 4.6, "r²SCAN": 4.7}]}]}